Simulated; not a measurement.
{"formula": "Hf5AuSb3", "space_group": "P6_3/mcm", "property": "orbital make-up of the electronic states", "method": {"name": "r²SCAN, with Löwdin's projections of the states", "program": "our DFT code", "known_error": "In our tests on 61 crystals, our DFT code and VASP agreed within 0.05 eV on a centre and 1 point on a share nine times in ten, but another choice of orbitals often changes a share by 10 to 60% of itself, and typically moves a centre by 0.1 eV, or by 0.3 for an early metal's d and 0.7 for a metal's p."}, "notes": ["Our DFT code projects the states on free atoms' orbitals, made orthogonal by Löwdin's method, and our own script averages over energy, so counts and shares are approximate.", "A shell's centre is the mean energy of the middle 80% of its filled states, over all its element's atoms, and its marks are the means around their 10% and 90% points. Its count includes its share of the bonds, so a formally empty shell has one too.", "Energies are from the Fermi level, and states are counted down to −12 eV, or −17 for Hf 5d, Sb 5s and Sb 5p. A shell may have gaps between its marks, so its centre is a mean and needn't be a level. Weight in a distant band can pull a mark far out, and the centre too.", "Densities of states are of both spins, and are converged to about 5%, except beside narrow peaks and in dips. Those at the Fermi level are averaged over about 0.1 eV, so beside a steep edge they take in its tail.", "The rest of the states lies in shells that aren't named, such as most elements' outer s, or in no orbital, as between the atoms. Most metals' empty p shells aren't projected on, so their neighbours' counts and shares take in part of that weight.", "These states are calculated without spin–orbit coupling, which would split Au 5d, Hf 5d and Sb 5p."], "values": {"filled_shells": {"Hf 5d": {"electrons_per_atom": 3.3, "centre_eV": -2.43, "lower_mark_eV": -7.0, "upper_mark_eV": -0.4}, "Au 5d": {"electrons_per_atom": 9.5, "centre_eV": -5.64, "lower_mark_eV": -6.6, "upper_mark_eV": -3.7}, "Sb 5s": {"electrons_per_atom": 1.4, "centre_eV": -10.64, "lower_mark_eV": -11.7, "upper_mark_eV": -7.3}, "Sb 5p": {"electrons_per_atom": 3.5, "centre_eV": -4.06, "lower_mark_eV": -6.4, "upper_mark_eV": -2.1}}, "states_at_the_fermi_level_per_eV_per_atom": 0.37, "mean_states_per_eV_per_atom_in_ranges_from_the_fermi_level": {"−1.5 to 0 eV": 0.66, "−0.3 to 0 eV": 0.43, "0 to 0.3 eV": 0.4, "0 to 1.5 eV": 0.52}, "shares_at_the_fermi_level_percent": {"Hf 5d": 77, "Sb 5p": 7, "Au 5d": 3, "Sb 5s": 1, "the rest": 13}, "states_at_the_fermi_level_per_eV_per_atom_of_its_element": {"Hf 5d": 0.52, "Au 5d": 0.091, "Sb 5s": 0.012, "Sb 5p": 0.076}}, "structure": {"cell": {"a": 8.646, "c": 5.798}, "sites": [["Hf", "4d", "1/3", "2/3", 0], ["Hf", "6g", 0.277, 0, 0.25], ["Au", "2b", 0, 0, 0], ["Sb", "6g", 0.6167, 0, 0.25]], "relaxed_in": "r²SCAN", "starting_structure": "a guess, made by putting other elements into another crystal's structure, and relaxing or resizing it with learned potentials"}, "ground_state": {"method": "r²SCAN", "program": "our DFT code", "energy_above_hull_meV_per_atom": 0, "magnetic_order": "none"}, "notes_on_the_results": {"notes": ["Within 1.5 eV of the Fermi level the density of states, per eV and atom and averaged over about 0.1 eV, is highest (0.85) at the upper end of that range. Within 1.5 eV of the Fermi level it is lowest (0.37) at the Fermi level."]}, "run_times": {"this_property": ["Our DFT code, r²SCAN single point with density of states (18 atoms, 150 k-points, 972-point k-mesh for the density of states): 75 s on 16 vCPUs (Intel Xeon)."]}}